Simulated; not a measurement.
{"series": "Wet etching by HF₂⁻, with 3 further water molecules: Ge–SiH₃, with SiH₃ or OSiH₃ on the centre", "what_changes": "the number of OSiH₃ groups on the centre", "about": "These values are gathered from the members' own records, and the series may have further members that aren't given here. A pair of members is compared in the methods that have both. The methods disagree on it if two put it in opposite orders, each by more than any stated margin, and it's otherwise too close to tell if one is within that margin. Signs are counted likewise. A percentage is null where the mean size is within the margin. Agreement between methods doesn't show that they're right.", "quantities": [{"quantity": "the free-energy barrier at 25 °C, in kJ/mol, as the largest rise from the separate reactants, their complex or an intermediate", "methods_and_checks": ["Each cluster is a free molecule, whose name gives the bond that breaks after a dash, or as atoms 1 and 2 of its SMILES, and one step's rate isn't a film's etch rate. The functionals' values are def2-TZVPD single points by PySCF 2.15.1, in SMD water unless another continuum is named, on B3LYP-D4's structures, which a learned potential proposed, and with B3LYP-D4's vibrations. Any CCSD(T) is Psi4 1.11's DLPNO, with MP2's correction to the basis limit and ωB97M-V's solvation. The separate reactants are the cluster alone, and the etchant with its waters, each at 1 mol/L but for water, which is pure. Every method's barrier is along the path whose top is the lowest found by ωB97M-V, though it may start from a minimum beside that path, and every method's highest free energy is on that same path, which needn't be the lowest by the other methods. These calculations missed their check against measurements. ωB97M-V's barriers are 13 kJ/mol (17%) off on average for molecules in water, and order 49 of 53 clearly different pairs rightly, but its differences are about as far off as the measured ones are large. Against films' etch rates it's 27 kJ/mol (30%) off for Si, Ge and their compounds, and 44 (54%) too low for metals' oxides. It orders only 24 of 35 clear pairs of films rightly, and wrongly makes nitride faster than silica in dilute HF, and Ge slower than Si in H₂O₂."], "members": [{"member": "Ge(SiH₃)₃–SiH₃", "note": "Direct.", "ωB97M-V": 187.3, "PBE0-D3(BJ)": 193.8, "r²SCAN-D4": 183.5, "LC-ωPBE-D3(BJ)": 204.3, "ωB97M-V in C-PCM": 189.4}, {"member": "Ge(OSiH₃)(SiH₃)₂–SiH₃", "note": "Associative.", "ωB97M-V": 155.3, "PBE0-D3(BJ)": 161.3, "r²SCAN-D4": 148.6, "LC-ωPBE-D3(BJ)": 175.4, "ωB97M-V in C-PCM": 153.9}, {"member": "Ge(OSiH₃)₂(SiH₃)–SiH₃", "note": "Associative. Its record lists a doubt.", "ωB97M-V": 151.6, "PBE0-D3(BJ)": 154.5, "r²SCAN-D4": 148.2, "LC-ωPBE-D3(BJ)": 169.1, "ωB97M-V in C-PCM": 152.3}, {"member": "Ge(OSiH₃)₃–SiH₃", "note": "Associative. Its record lists a doubt.", "ωB97M-V": 174.5, "PBE0-D3(BJ)": 177.7, "r²SCAN-D4": 150.1, "LC-ωPBE-D3(BJ)": 195.0, "ωB97M-V in C-PCM": 175.4}], "agreement": {"margin": 4.0, "all methods": {"on_each_member's_sign": {"agree": 4, "disagree": 0}, "on_each_pair's_order": {"agree": 3, "disagree": 0, "too_close_to_tell": 3}}, "PBE0-D3(BJ) against ωB97M-V": {"on_each_member's_sign": {"agree": 4, "disagree": 0}, "on_each_pair's_order": {"agree": 5, "disagree": 0, "too_close_to_tell": 1}, "mean_difference": 4.65, "mean_absolute_difference_as_percent_of_the_mean_size": 2.8, "mean_absolute_difference_in_changes_between_members_as_percent_of_their_mean_size": 10.8}, "r²SCAN-D4 against ωB97M-V": {"on_each_member's_sign": {"agree": 4, "disagree": 0}, "on_each_pair's_order": {"agree": 3, "disagree": 0, "too_close_to_tell": 3}, "mean_difference": -9.58, "mean_absolute_difference_as_percent_of_the_mean_size": 5.7, "mean_absolute_difference_in_changes_between_members_as_percent_of_their_mean_size": 52.2}, "LC-ωPBE-D3(BJ) against ωB97M-V": {"on_each_member's_sign": {"agree": 4, "disagree": 0}, "on_each_pair's_order": {"agree": 5, "disagree": 0, "too_close_to_tell": 1}, "mean_difference": 18.8, "mean_absolute_difference_as_percent_of_the_mean_size": 11.2, "mean_absolute_difference_in_changes_between_members_as_percent_of_their_mean_size": 10.4}, "ωB97M-V in C-PCM against ωB97M-V": {"on_each_member's_sign": {"agree": 4, "disagree": 0}, "on_each_pair's_order": {"agree": 5, "disagree": 0, "too_close_to_tell": 1}, "mean_difference": 0.575, "mean_absolute_difference_as_percent_of_the_mean_size": 0.8, "mean_absolute_difference_in_changes_between_members_as_percent_of_their_mean_size": 8.5}}}, {"quantity": "the path's highest free energy above the separate reactants at 25 °C, in kJ/mol", "methods_and_checks": ["Each cluster is a free molecule, whose name gives the bond that breaks after a dash, or as atoms 1 and 2 of its SMILES, and one step's rate isn't a film's etch rate. The functionals' values are def2-TZVPD single points by PySCF 2.15.1, in SMD water unless another continuum is named, on B3LYP-D4's structures, which a learned potential proposed, and with B3LYP-D4's vibrations. Any CCSD(T) is Psi4 1.11's DLPNO, with MP2's correction to the basis limit and ωB97M-V's solvation. The separate reactants are the cluster alone, and the etchant with its waters, each at 1 mol/L but for water, which is pure. Every method's barrier is along the path whose top is the lowest found by ωB97M-V, though it may start from a minimum beside that path, and every method's highest free energy is on that same path, which needn't be the lowest by the other methods. These calculations missed their check against measurements. ωB97M-V's barriers are 13 kJ/mol (17%) off on average for molecules in water, and order 49 of 53 clearly different pairs rightly, but its differences are about as far off as the measured ones are large. Against films' etch rates it's 27 kJ/mol (30%) off for Si, Ge and their compounds, and 44 (54%) too low for metals' oxides. It orders only 24 of 35 clear pairs of films rightly, and wrongly makes nitride faster than silica in dilute HF, and Ge slower than Si in H₂O₂."], "members": [{"member": "Ge(SiH₃)₃–SiH₃", "ωB97M-V": 187.3, "PBE0-D3(BJ)": 193.8, "r²SCAN-D4": 183.5, "LC-ωPBE-D3(BJ)": 204.3, "ωB97M-V in C-PCM": 189.4}, {"member": "Ge(OSiH₃)(SiH₃)₂–SiH₃", "ωB97M-V": 155.3, "PBE0-D3(BJ)": 161.3, "r²SCAN-D4": 148.6, "LC-ωPBE-D3(BJ)": 175.4, "ωB97M-V in C-PCM": 153.9}, {"member": "Ge(OSiH₃)₂(SiH₃)–SiH₃", "ωB97M-V": 151.6, "PBE0-D3(BJ)": 154.5, "r²SCAN-D4": 148.2, "LC-ωPBE-D3(BJ)": 169.1, "ωB97M-V in C-PCM": 152.3}, {"member": "Ge(OSiH₃)₃–SiH₃", "ωB97M-V": 174.5, "PBE0-D3(BJ)": 177.7, "r²SCAN-D4": 150.1, "LC-ωPBE-D3(BJ)": 195.0, "ωB97M-V in C-PCM": 175.4}], "agreement": {"margin": 4.0, "all methods": {"on_each_member's_sign": {"agree": 4, "disagree": 0}, "on_each_pair's_order": {"agree": 3, "disagree": 0, "too_close_to_tell": 3}}, "PBE0-D3(BJ) against ωB97M-V": {"on_each_member's_sign": {"agree": 4, "disagree": 0}, "on_each_pair's_order": {"agree": 5, "disagree": 0, "too_close_to_tell": 1}, "mean_difference": 4.65, "mean_absolute_difference_as_percent_of_the_mean_size": 2.8, "mean_absolute_difference_in_changes_between_members_as_percent_of_their_mean_size": 10.8}, "r²SCAN-D4 against ωB97M-V": {"on_each_member's_sign": {"agree": 4, "disagree": 0}, "on_each_pair's_order": {"agree": 3, "disagree": 0, "too_close_to_tell": 3}, "mean_difference": -9.58, "mean_absolute_difference_as_percent_of_the_mean_size": 5.7, "mean_absolute_difference_in_changes_between_members_as_percent_of_their_mean_size": 52.2}, "LC-ωPBE-D3(BJ) against ωB97M-V": {"on_each_member's_sign": {"agree": 4, "disagree": 0}, "on_each_pair's_order": {"agree": 5, "disagree": 0, "too_close_to_tell": 1}, "mean_difference": 18.8, "mean_absolute_difference_as_percent_of_the_mean_size": 11.2, "mean_absolute_difference_in_changes_between_members_as_percent_of_their_mean_size": 10.4}, "ωB97M-V in C-PCM against ωB97M-V": {"on_each_member's_sign": {"agree": 4, "disagree": 0}, "on_each_pair's_order": {"agree": 5, "disagree": 0, "too_close_to_tell": 1}, "mean_difference": 0.575, "mean_absolute_difference_as_percent_of_the_mean_size": 0.8, "mean_absolute_difference_in_changes_between_members_as_percent_of_their_mean_size": 8.5}}}]}